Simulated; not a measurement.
{"material": "Fm-3m Ir(110) on P-31m BaSb₂O₆(10-11)", "family": "metals on semiconductors and insulators", "design": {"substrate": "BaSb2O6", "film": "Ir", "fit": 1}, "method": "One abrupt interface between two stoichiometric slabs in vacuum, at 0 K, with the film strained to the substrate. Indices are on the axes of each space group's standard setting. Each crystal was relaxed beforehand in r²SCAN+rVV10 in VASP. The learned potential PET-MAD ranked its faces and endings, and with D3 chose the arrangement, and but for magnetic metals and some other magnets set the film's thinning and inner displacements and each slab's far face, which DFT holds as they are. r²SCAN+rVV10 in our DFT code (PAW, 480 eV, dipole correction) relaxed up to 6 Å on each side of the interface, and the same atoms of each slab alone, for up to three pairs of endings. The values are those of the pair with the highest work of separation less the cost of its two cuts, which is the potential's less what the bare slabs gain in DFT. Band edges are those of the unstrained bulk crystals in HSE06, plus any spin–orbit shift from r²SCAN in VASP, lined up by the atoms' potentials in each slab's middle, and followed to the interface along any field there.", "check_against_measurements": {"summary": "The barriers were compared with published measurements on 249 pairs, whatever face was measured and with a pair's two barriers related by its measured gap, and were 0.45 eV off for electrons and 0.53 for holes (root mean square), with the largest misses on wide gaps. Their differences between two substrates under one metal beat predicting none, though for electrons only narrowly without the gaps of over 5 eV, but those between two metals on one substrate didn't: they were 0.44 eV off against 0.38, though 70% of those measured at 0.2 eV or more had the right sign. The works were compared with those of 62 pairs, mostly from liquid drops on ceramics or glass and then raised by 28% (the median by which the solid metals' calculated surface energies exceed their liquids' measured surface tensions), and were 0.76 J/m² too high on average, most of all on nitrides, SiC and diamond, and their differences were worse than predicting none (1.04 against 0.54 J/m²). The dipole is unchecked. Where two metals' barriers were calculated to differ by 0.65 eV or more, the measured difference was typically a third of that, so a ranking of metals is the calculation's, and may not hold in real contacts. The 25 electron barriers that were calculated at 0.6 eV or less, with 1.5 eV or more for holes, were 0.5 eV too low on average. About a fifth of the library was added after this comparison: most of its magnets, ordered alloys and semimetals, every crystal of over 24 atoms, and those with Pr, Nd or a noble gas. Eleven electron barriers with those metals, seven of them Cr's, were then 0.77 eV off, or 0.43 without Cr on BN, which was 2.2 eV too low. Three more were stopped unfinished.", "properties": {"electron barrier": {"bar": "missed, with an error in a change of substrate of 0.63 eV, against a bar of 0.40 and 1.31 for predicting no change", "least_change_taken_as_resolved": "0.65 eV"}, "hole barrier": {"bar": "missed, with an error in a change of substrate of 0.80 eV, against a bar of 0.40 and 1.71 for predicting no change", "least_change_taken_as_resolved": "0.8 eV"}}, "failed": {"a barrier's change between two metals on one substrate": "an error of 0.44 eV, against a bar of 0.40 and 0.38 for predicting no change", "work of separation": "an error in a change of 1.04 J/m², against a bar of 0.45 and 0.54 for predicting no change"}}, "known_limit": "Against measurements of liquid metals on crystals with a gap, this method's works of separation did worse than predicting no change. They are those of ideal, clean faces, and can be many times the measured ones, above all on diamond, SiC and nitrides.", "warnings": ["Nothing tests how far the two crystals would react in time, or whether this interface could be grown. Other faces, endings or oxygen contents can give very different values."], "caution": "Some of these results are doubtful; see the notes after them.", "substrate": {"formula": "BaSb2O6", "space_group": "P-31m", "lattice_lengths_A": [5.313, 5.313, 5.758], "face": "(10-11)", "cells_in_the_ending": 1, "outer_planes_before_relaxing": "O₂, Sb at 0.5 Å, BaO at 1.0 Å, O at 1.4 Å", "on_the_relaxed_bare_face": "each element's outermost atom lies at a depth of 0.0 Å for O, 0.7 Å for Sb and 1.0 Å for Ba", "hse06_gap_eV": 4.87, "r2scan_rvv10_gap_without_spin_orbit_coupling_eV": 3.77, "spin_orbit_coupling_included": true, "bare_ionisation_energy_eV": 8.55, "bare_electron_affinity_eV": 3.69}, "film": {"formula": "Ir", "space_group": "Fm-3m", "lattice_lengths_A": [3.833, 3.833, 3.833], "face": "(110)", "cells_in_the_ending": 1, "outer_planes_before_relaxing": "Ir, Ir at 1.4 Å, Ir at 2.7 Å", "note": "The lattice lengths are the unstrained crystal's, and the bare levels the strained film's.", "bare_work_function_eV": 5.2}, "fit": "4 cells of Ir(110) on 1 of BaSb₂O₆(10-11), with [1-10] along [1-210], in 39.2 Å² and 90 atoms; the film is strained by −2.0% and −3.8% in the plane and +2.4% along its normal", "values": {"electron_barrier_eV": 1.05, "hole_barrier_eV": 3.81, "work_of_separation_J_per_m2": 2.01, "shortest_distance_across_A": 1.96, "interface_dipole_eV": 0.46}, "standard_errors": {}, "definitions": {"electron_barrier_eV": "The substrate's conduction edge less the Fermi level.", "hole_barrier_eV": "The Fermi level less the substrate's valence edge.", "work_of_separation_J_per_m2": "The energy to part the interface into two relaxed slabs, with the film still strained.", "shortest_distance_across_A": "The shortest distance between an atom of the substrate and one of the film.", "interface_dipole_eV": "How far joining raises the film's levels against the substrate's, from where a common vacuum level puts them."}, "search": ["the learned potential PET-MAD, with D3's dispersion, relaxed 32 placings, and has a work of separation of 1.90 J/m² for this one", "BaSb₂O₆ ends, before relaxing and in one cell of its face, in O₂, Sb at 0.5 Å, BaO at 1.0 Å, O at 1.4 Å"], "other_endings": [], "bonding": "shortest distance across 1.96 Å (Ir–O, the film's atom first); contacts within 1.17 times their covalent radii and 0.7 Å of both atoms' shortest: Ir–O 7.7 per nm² at 1.96–2.10 Å, Ir–Sb 2.6 per nm² at 2.53 Å", "structure": {"cell_A": [[5.313, 0.0, 0.0], [-2.657, 7.371, 0.0], [0.0, 0.0, 48.0]], "symbols": "O O Sb O Ba O Sb O O O O Sb O Ba O Sb O O O O Sb O Ba O Sb O O O O Sb O Ba O Sb O O O O Sb O Ba O Sb O O O O Sb O Ba O Sb O O Ir Ir Ir Ir Ir Ir Ir Ir Ir Ir Ir Ir Ir Ir Ir Ir Ir Ir Ir Ir Ir Ir Ir Ir Ir Ir Ir Ir Ir Ir Ir Ir Ir Ir Ir Ir", "substrate_atoms": 54, "positions_from_the_learned_potential_A": [[1.59, 4.4, 7.42], [0.39, 1.65, 7.38], [0.04, 3.34, 8.09], [-0.99, 5.06, 8.13], [2.54, 0.35, 8.41], [3.63, 2.74, 8.93], [2.65, 4.48, 9.08], [2.05, 6.35, 9.53], [1.06, 3.46, 9.76], [1.65, 0.09, 10.93], [3.31, 4.65, 10.97], [2.66, 6.46, 11.45], [4.3, 0.77, 11.79], [-0.04, 3.26, 12.13], [1.02, 5.73, 12.35], [2.66, 0.04, 12.67], [2.04, 1.88, 13.17], [-1.64, 6.39, 13.18], [-1.02, 2.98, 14.55], [3.27, 0.13, 14.56], [2.66, 1.96, 15.06], [1.64, 3.65, 15.38], [2.66, 6.12, 15.66], [1.02, 1.23, 15.95], [0.0, 2.92, 16.26], [-0.61, 4.75, 16.76], [3.68, 1.9, 16.78], [1.64, 5.85, 18.14], [0.61, 3.0, 18.16], [-0.0, 4.83, 18.66], [-1.02, 6.52, 18.97], [2.66, 1.63, 19.26], [3.68, 4.1, 19.54], [2.66, 5.79, 19.86], [4.7, 0.25, 20.35], [1.02, 4.77, 20.37], [1.64, 1.36, 21.74], [-2.04, 5.87, 21.75], [-0.0, 0.33, 22.25], [4.31, 2.03, 22.58], [-0.06, 4.53, 22.9], [1.04, 6.99, 23.2], [2.66, 1.32, 23.44], [2.07, 3.19, 23.9], [1.04, 0.27, 23.96], [-1.23, 4.38, 25.64], [3.23, 1.43, 25.35], [2.47, 3.21, 25.85], [1.41, 4.85, 26.2], [2.52, 7.24, 26.27], [0.75, 2.37, 26.42], [-0.1, 3.95, 27.24], [-0.92, 7.05, 28.22], [3.3, 3.0, 27.66], [0.39, 3.49, 40.62], [4.37, 1.65, 39.36], [0.38, 3.5, 37.94], [4.37, 1.65, 36.54], [0.38, 3.5, 35.19], [4.37, 1.66, 33.81], [0.39, 3.49, 32.39], [4.37, 1.62, 30.95], [0.37, 3.54, 29.73], [-2.27, 7.18, 40.62], [1.72, 5.34, 39.36], [-2.27, 7.18, 37.94], [1.71, 5.34, 36.54], [-2.27, 7.18, 35.19], [1.71, 5.33, 33.81], [-2.27, 7.2, 32.4], [1.73, 5.35, 31.0], [-2.27, 7.16, 29.66], [3.04, 3.49, 40.62], [1.72, 1.65, 39.36], [3.04, 3.5, 37.94], [1.71, 1.65, 36.54], [3.04, 3.5, 35.19], [1.72, 1.66, 33.81], [3.04, 3.49, 32.35], [1.71, 1.67, 31.01], [3.03, 3.48, 29.66], [0.39, 7.18, 40.62], [-0.94, 5.34, 39.36], [0.38, 7.18, 37.94], [-0.94, 5.34, 36.54], [0.38, 7.18, 35.19], [-0.95, 5.33, 33.81], [0.39, 7.18, 32.4], [-0.95, 5.32, 31.06], [0.42, 7.15, 29.64]], "relaxed_positions_A": [[1.59, 4.4, 7.42], [0.39, 1.65, 7.38], [0.04, 3.34, 8.09], [-0.99, 5.06, 8.13], [2.54, 0.35, 8.41], [3.63, 2.74, 8.93], [2.65, 4.48, 9.08], [2.05, 6.35, 9.53], [1.06, 3.46, 9.76], [1.65, 0.09, 10.93], [3.31, 4.65, 10.97], [2.66, 6.46, 11.45], [4.3, 0.77, 11.79], [-0.04, 3.26, 12.13], [1.02, 5.73, 12.35], [2.66, 0.04, 12.67], [2.04, 1.88, 13.17], [-1.64, 6.39, 13.18], [-1.02, 2.98, 14.55], [3.27, 0.13, 14.56], [2.66, 1.96, 15.06], [1.64, 3.65, 15.38], [2.66, 6.12, 15.66], [1.02, 1.23, 15.95], [0.0, 2.92, 16.26], [-0.61, 4.75, 16.76], [3.68, 1.9, 16.78], [1.64, 5.85, 18.14], [0.61, 3.0, 18.16], [0.0, 4.83, 18.66], [-1.02, 6.52, 18.97], [2.66, 1.63, 19.26], [3.68, 4.1, 19.54], [2.66, 5.79, 19.86], [4.7, 0.25, 20.35], [1.02, 4.77, 20.37], [1.64, 1.36, 21.74], [-2.04, 5.87, 21.75], [0.0, 0.33, 22.25], [4.31, 2.03, 22.56], [-0.08, 4.53, 22.98], [1.04, 6.99, 23.17], [2.66, 1.32, 23.43], [2.09, 3.19, 23.87], [1.05, 0.26, 23.95], [-1.24, 4.37, 25.63], [3.23, 1.43, 25.32], [2.46, 3.2, 25.84], [1.39, 4.83, 26.18], [2.51, 7.22, 26.28], [0.74, 2.35, 26.37], [-0.12, 3.92, 27.23], [-0.91, 7.02, 28.14], [3.31, 2.96, 27.62], [0.39, 3.51, 40.58], [4.38, 1.67, 39.32], [0.39, 3.51, 37.9], [4.37, 1.67, 36.49], [0.39, 3.51, 35.15], [4.37, 1.68, 33.76], [0.39, 3.52, 32.34], [4.37, 1.63, 30.92], [0.38, 3.55, 29.69], [-2.26, 7.2, 40.58], [1.72, 5.36, 39.32], [-2.27, 7.2, 37.9], [1.72, 5.36, 36.49], [-2.27, 7.2, 35.15], [1.72, 5.35, 33.75], [-2.27, 7.22, 32.37], [1.72, 5.39, 30.94], [-2.24, 7.18, 29.62], [3.05, 3.51, 40.58], [1.72, 1.67, 39.32], [3.05, 3.51, 37.9], [1.72, 1.67, 36.49], [3.05, 3.51, 35.15], [1.72, 1.68, 33.76], [3.04, 3.51, 32.3], [1.72, 1.68, 30.99], [3.03, 3.5, 29.63], [0.39, 7.2, 40.58], [-0.94, 5.36, 39.32], [0.39, 7.2, 37.9], [-0.94, 5.36, 36.49], [0.39, 7.2, 35.15], [-0.94, 5.35, 33.76], [0.39, 7.19, 32.37], [-0.94, 5.35, 31.02], [0.38, 7.18, 29.61]], "largest_force_eV_per_A": 0.066}, "notes_on_the_results": {"warnings": ["The joined cell has rearranged, moving an atom of O in BaSb₂O₆ by 1.2 Å, and another search could end elsewhere.", "The crystals have begun to react or mix, and the values include that. These atoms have lost at least half of their shortest bonds to their own crystal, and are bonded to the other: 1 O of BaSb₂O₆ (from Sb to Ir)."]}, "run_times": ["structure search with the learned potential PET-MAD and D3 (90 atoms): 222 s on 16 vCPUs (AMD EPYC).", "r²SCAN+rVV10 potentials and edges of a bulk crystal in our DFT code (9 atoms): 5 s on 16 vCPUs (AMD EPYC).", "HSE06 band edges of a bulk crystal in our DFT code (9 atoms): 8 s on 16 vCPUs (AMD EPYC).", "r²SCAN+rVV10 relaxation of a slab in our DFT code, 3 runs (36 to 90 atoms): 32 to 319 s each on 16 vCPUs (AMD EPYC).", "r²SCAN+rVV10 single point of a slab in our DFT code, 3 runs (36 to 90 atoms): 24 to 248 s each on 16 vCPUs (AMD EPYC)."]}